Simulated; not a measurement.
{"series": "Adsorption of N2 on metals with adsorbed O", "what_changes": "the metal, with its usual cover of O", "about": "These values are gathered from the members' own records, and the series may have further members that aren't given here. A pair of members is compared in the methods that have both. The methods disagree on it if two put it in opposite orders, each by more than any stated margin, and it's otherwise too close to tell if one is within that margin. Signs are counted likewise. A percentage is null where the mean size is within the margin. Agreement between methods doesn't show that they're right.", "quantities": [{"quantity": "adsorption energy, in eV", "methods_and_checks": ["Plane-wave PAW DFT, with one adsorbate in a periodic slab's cell. A learned potential proposed the poses, r²SCAN+rVV10 relaxed the best, and the other functionals took its lowest structure, which they relaxed again on metals and left as it was elsewhere, so another form may be lower in them. Each value is for the lowest structure found in which the adsorbate stays whole, counted from the clean slab and the free adsorbate, and is negative for binding. A member that reacted in every start, or in effect in its lowest structure, is missing. Reactions weren't searched for and no barrier was calculated, so a member with no remark on a lower product may be only metastable too. Members can also differ in their cell, as each one's coverage shows, and unlike surfaces in their slab's thickness and in how fully they're ended."], "members": [{"member": "Mo(110), with half a layer of O in threefold hollows (2×1)", "note": "0.9 per nm²; N bonded to the surface's Mo at 2.15 Å; its class is unchecked against measurements", "r²SCAN+rVV10": -0.36, "rev-vdW-DF2": -0.32, "vdW-DF2": -0.12, "RPBE": 0.12}, {"member": "Ru(0001), with a quarter layer of O in hcp hollows (2×2)", "note": "1.0 per nm²; N bonded to the surface's Ru at 1.99 Å; its class is unchecked against measurements", "r²SCAN+rVV10": -0.95, "rev-vdW-DF2": -0.85, "vdW-DF2": -0.54, "RPBE": -0.37}, {"member": "W(110), with half a layer of O in threefold hollows (2×1)", "note": "0.9 per nm²; N bonded to the surface's W at 2.13 Å; its class is unchecked against measurements", "r²SCAN+rVV10": -0.37, "rev-vdW-DF2": -0.33, "vdW-DF2": -0.09, "RPBE": 0.1}, {"member": "Ir(111), with a quarter layer of O in fcc hollows (2×2)", "note": "1.0 per nm²; N bonded to the surface's Ir at 1.93 Å; its class is unchecked against measurements", "r²SCAN+rVV10": -0.84, "rev-vdW-DF2": -0.71, "vdW-DF2": -0.35, "RPBE": -0.24}], "agreement": {"margin": 0.05, "all methods": {"on_each_member's_sign": {"agree": 2, "disagree": 2}, "on_each_pair's_order": {"agree": 5, "disagree": 0, "too_close_to_tell": 1}}, "rev-vdW-DF2 against r²SCAN+rVV10": {"on_each_member's_sign": {"agree": 4, "disagree": 0}, "on_each_pair's_order": {"agree": 5, "disagree": 0, "too_close_to_tell": 1}, "mean_difference": 0.0775, "mean_absolute_difference_as_percent_of_the_mean_size": 12.3, "mean_absolute_difference_in_changes_between_members_as_percent_of_their_mean_size": 14.7}, "vdW-DF2 against r²SCAN+rVV10": {"on_each_member's_sign": {"agree": 4, "disagree": 0}, "on_each_pair's_order": {"agree": 5, "disagree": 0, "too_close_to_tell": 1}, "mean_difference": 0.355, "mean_absolute_difference_as_percent_of_the_mean_size": 56.3, "mean_absolute_difference_in_changes_between_members_as_percent_of_their_mean_size": 39.3}, "RPBE against r²SCAN+rVV10": {"on_each_member's_sign": {"agree": 2, "disagree": 2}, "on_each_pair's_order": {"agree": 5, "disagree": 0, "too_close_to_tell": 1}, "mean_difference": 0.532, "mean_absolute_difference_as_percent_of_the_mean_size": 84.5, "mean_absolute_difference_in_changes_between_members_as_percent_of_their_mean_size": 21.9}}}]}